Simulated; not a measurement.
{"series": "Core-level shifts of the host's atoms around a guest on a site of Zn next to an interstitial H in zinc-blende ZnS", "what_changes": "the guest and the charge, and with them at times the shape or the kind of site", "about": "These values are gathered from the members' own records, and the series may have further members that aren't given here. A pair of members is compared in the methods that have both. The methods disagree on it if two put it in opposite orders, each by more than any stated margin, and it's otherwise too close to tell if one is within that margin. Signs are counted likewise. A percentage is null where the mean size is within the margin. Agreement between methods doesn't show that they're right.", "quantities": [{"quantity": "the S 2p shift of any S that is bonded to H, or else of the defect's own S, or else of the one whose bonds it changes most, or if our count of bonds finds none, of the one within 5.5 Å that has the largest initial-state shift, against its own site in the perfect crystal (or, if it's on none, the mean of the sites), in eV", "methods_and_checks": ["Each is a ΔSCF shift in VASP, with a whole core hole, on r²SCAN's structure in a cell of 216 sites, and is positive for a higher binding energy. A small v is a vacancy. This method missed its lab check: r²SCAN's shifts of hosts' atoms were a mean 56% off those measured for the same bonds at surfaces, at interfaces and in films, mostly too large at charged defects and too small at neutral ones, and its shifts of guests were 89% off. That of Si–H in silicon had the wrong sign, and no metal's line was checked. In our tests on a few gas molecules, the frozen core of this PAW file for S made S 2p shifts about 6% larger than all-electron ΔSCF's in PySCF."], "members": [{"member": "Ag_Zn–H_i(0)", "note": "The S is on or near a site of its own, 1.4 Å from the nearest part of the defect, and has 1 H at 1.37 Å and 3 Zn at 2.39 Å.", "r²SCAN": 1.0, "HSE06": 1.09, "PBEsol": 0.85}, {"member": "Al_Zn–H_i(0)", "note": "The S is on or near a site of its own, 2.3 Å from the nearest part of the defect, and has 1 Al at 2.32 Å and 3 Zn at 2.34 to 2.37 Å.", "r²SCAN": 0.06, "HSE06": 0.08, "PBEsol": 0.04}, {"member": "Na_Zn–H_i(0)", "note": "The S is on or near a site of its own, 1.4 Å from the nearest part of the defect, and has 1 H at 1.35 Å and 3 Zn at 2.40 Å. Another S's initial-state shift in r²SCAN is the other way, -0.73 eV against this one's +0.93.", "r²SCAN": 1.26, "HSE06": 1.3, "PBEsol": 1.1}], "agreement": {"margin": 0.1, "all methods": {"on_each_member's_sign": {"agree": 2, "disagree": 0, "too_close_to_tell": 1}, "on_each_pair's_order": {"agree": 3, "disagree": 0}}, "HSE06 against r²SCAN": {"on_each_member's_sign": {"agree": 2, "disagree": 0, "too_close_to_tell": 1}, "on_each_pair's_order": {"agree": 3, "disagree": 0}, "mean_difference": 0.05, "mean_absolute_difference_as_percent_of_the_mean_size": 6.5, "mean_absolute_difference_in_changes_between_members_as_percent_of_their_mean_size": 5.8}, "PBEsol against r²SCAN": {"on_each_member's_sign": {"agree": 2, "disagree": 0, "too_close_to_tell": 1}, "on_each_pair's_order": {"agree": 3, "disagree": 0}, "mean_difference": -0.11, "mean_absolute_difference_as_percent_of_the_mean_size": 14.2, "mean_absolute_difference_in_changes_between_members_as_percent_of_their_mean_size": 11.7}}}, {"quantity": "the Zn 2p shift of the defect's own Zn, or else of the one whose bonds it changes most, or if our count of bonds finds none, of the one within 5.5 Å that has the largest initial-state shift, against its own site in the perfect crystal (or, if it's on none, the mean of the sites), in eV", "methods_and_checks": ["Each is a ΔSCF shift in VASP, with a whole core hole, on r²SCAN's structure in a cell of 216 sites, and is positive for a higher binding energy. A small v is a vacancy. This method missed its lab check: r²SCAN's shifts of hosts' atoms were a mean 56% off those measured for the same bonds at surfaces, at interfaces and in films, mostly too large at charged defects and too small at neutral ones, and its shifts of guests were 89% off. That of Si–H in silicon had the wrong sign, and no metal's line was checked."], "members": [{"member": "Al_Zn–H_i(0)", "note": "The Zn is on or near a site of its own, 2.3 Å from the nearest part of the defect, and has 4 S at 2.34 to 2.38 Å. It was chosen for its initial-state shift.", "r²SCAN": -0.11, "HSE06": -0.11, "PBEsol": -0.12}, {"member": "Na_Zn–H_i(0)", "note": "The Zn is on or near a site of its own, 2.8 Å from the nearest part of the defect, and has 4 S at 2.28 to 2.40 Å and 1 Na at 2.84 Å.", "r²SCAN": 0.03, "HSE06": 0.03, "PBEsol": 0.02}], "agreement": {"margin": 0.1, "all methods": {"on_each_member's_sign": {"agree": 1, "disagree": 0, "too_close_to_tell": 1}, "on_each_pair's_order": {"agree": 1, "disagree": 0}}, "HSE06 against r²SCAN": {"on_each_member's_sign": {"agree": 1, "disagree": 0, "too_close_to_tell": 1}, "on_each_pair's_order": {"agree": 1, "disagree": 0}, "mean_difference": 0.0, "mean_absolute_difference_as_percent_of_the_mean_size": null, "mean_absolute_difference_in_changes_between_members_as_percent_of_their_mean_size": 0.0}, "PBEsol against r²SCAN": {"on_each_member's_sign": {"agree": 1, "disagree": 0, "too_close_to_tell": 1}, "on_each_pair's_order": {"agree": 1, "disagree": 0}, "mean_difference": -0.01, "mean_absolute_difference_as_percent_of_the_mean_size": null, "mean_absolute_difference_in_changes_between_members_as_percent_of_their_mean_size": 0.0}}}]}